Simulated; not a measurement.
{"material": "Fm-3m VN(100) on P4₂/mnm TiO₂(110)", "family": "metals on semiconductors and insulators", "design": {"substrate": "TiO2", "film": "VN", "fit": 1}, "method": "One abrupt interface between two stoichiometric slabs in vacuum, at 0 K, with the film strained to the substrate. Indices are on the axes of each space group's standard setting. Each crystal was relaxed beforehand in r²SCAN+rVV10 in VASP. The learned potential PET-MAD ranked its faces and endings, and with D3 chose the arrangement, and but for magnetic metals and some other magnets set the film's thinning and inner displacements and each slab's far face, which DFT holds as they are. r²SCAN+rVV10 in our DFT code (PAW, 480 eV, dipole correction) relaxed up to 6 Å on each side of the interface, and the same atoms of each slab alone, for up to three pairs of endings. The values are those of the pair with the highest work of separation less the cost of its two cuts, which is the potential's less what the bare slabs gain in DFT. Band edges are those of the unstrained bulk crystals in HSE06, plus any spin–orbit shift from r²SCAN in VASP, lined up by the atoms' potentials in each slab's middle, and followed to the interface along any field there.", "check_against_measurements": {"summary": "The barriers were compared with published measurements on 249 pairs, whatever face was measured and with a pair's two barriers related by its measured gap, and were 0.45 eV off for electrons and 0.53 for holes (root mean square), with the largest misses on wide gaps. Their differences between two substrates under one metal beat predicting none, though for electrons only narrowly without the gaps of over 5 eV, but those between two metals on one substrate didn't: they were 0.44 eV off against 0.38, though 70% of those measured at 0.2 eV or more had the right sign. The works were compared with those of 62 pairs, mostly from liquid drops on ceramics or glass and then raised by 28% (the median by which the solid metals' calculated surface energies exceed their liquids' measured surface tensions), and were 0.76 J/m² too high on average, most of all on nitrides, SiC and diamond, and their differences were worse than predicting none (1.04 against 0.54 J/m²). The dipole is unchecked. Where two metals' barriers were calculated to differ by 0.65 eV or more, the measured difference was typically a third of that, so a ranking of metals is the calculation's, and may not hold in real contacts. The 25 electron barriers that were calculated at 0.6 eV or less, with 1.5 eV or more for holes, were 0.5 eV too low on average. About a fifth of the library was added after this comparison: most of its magnets, ordered alloys and semimetals, every crystal of over 24 atoms, and those with Pr, Nd or a noble gas. Eleven electron barriers with those metals, seven of them Cr's, were then 0.77 eV off, or 0.43 without Cr on BN, which was 2.2 eV too low. Three more were stopped unfinished.", "properties": {"electron barrier": {"bar": "missed, with an error in a change of substrate of 0.63 eV, against a bar of 0.40 and 1.31 for predicting no change", "least_change_taken_as_resolved": "0.65 eV"}, "hole barrier": {"bar": "missed, with an error in a change of substrate of 0.80 eV, against a bar of 0.40 and 1.71 for predicting no change", "least_change_taken_as_resolved": "0.8 eV"}}, "failed": {"a barrier's change between two metals on one substrate": "an error of 0.44 eV, against a bar of 0.40 and 0.38 for predicting no change", "work of separation": "an error in a change of 1.04 J/m², against a bar of 0.45 and 0.54 for predicting no change"}}, "known_limit": "Against measurements of liquid metals on crystals with a gap, this method's works of separation did worse than predicting no change. They are those of ideal, clean faces, and can be many times the measured ones, above all on diamond, SiC and nitrides.", "warnings": ["VN is taken to have no magnetic order, and so has no spin here, whether or not r²SCAN would give it a moment.", "Nothing tests how far the two crystals would react in time, or whether this interface could be grown. Other faces, endings or oxygen contents can give very different values."], "caution": "Some of these results are doubtful; see the notes after them.", "substrate": {"formula": "TiO2", "space_group": "P4_2/mnm", "lattice_lengths_A": [4.587, 4.587, 2.957], "face": "(110)", "cells_in_the_ending": 1, "outer_planes_before_relaxing": "O, Ti₂O₂ at 1.3 Å, O at 2.5 Å", "on_the_relaxed_bare_face": "each element's outermost atom lies at a depth of 0.0 Å for O and 1.1 Å for Ti", "hse06_gap_eV": 3.37, "r2scan_rvv10_gap_without_spin_orbit_coupling_eV": 2.21, "spin_orbit_coupling_included": false, "bare_ionisation_energy_eV": 8.06, "bare_electron_affinity_eV": 4.69}, "film": {"formula": "VN", "space_group": "Fm-3m", "lattice_lengths_A": [4.099, 4.099, 4.099], "face": "(100)", "cells_in_the_ending": 1, "outer_planes_before_relaxing": "VN, VN at 2.0 Å", "on_the_relaxed_bare_face": "each element's outermost atom lies at a depth of 0.0 Å for N and 0.3 Å for V", "note": "The lattice lengths are the unstrained crystal's, and the bare levels the strained film's.", "bare_work_function_eV": 3.65}, "fit": "7 cells of VN(100) on 3 of TiO₂(110), with [011] along [001], in 57.6 Å² and 192 atoms; the film is strained by +2.0% and −4.1% in the plane and +0.7% along its normal", "values": {"electron_barrier_eV": 0.44, "hole_barrier_eV": 2.94, "work_of_separation_J_per_m2": 1.01, "shortest_distance_across_A": 2.01, "interface_dipole_eV": -1.48}, "standard_errors": {"electron_barrier_eV": 0.2, "hole_barrier_eV": 0.2, "interface_dipole_eV": 0.2}, "definitions": {"electron_barrier_eV": "The substrate's conduction edge less the Fermi level.", "hole_barrier_eV": "The Fermi level less the substrate's valence edge.", "work_of_separation_J_per_m2": "The energy to part the interface into two relaxed slabs, with the film still strained.", "shortest_distance_across_A": "The shortest distance between an atom of the substrate and one of the film.", "interface_dipole_eV": "How far joining raises the film's levels against the substrate's, from where a common vacuum level puts them.", "standard_errors": "Rough allowances for tied endings, a field in a slab, charge in r²SCAN's bands or a semimetal's gap on the k-mesh. They aren't statistical, and leave out the method's own error."}, "search": ["the learned potential PET-MAD, with D3's dispersion, relaxed 32 placings, and has a work of separation of 1.39 J/m² for this one", "TiO₂ ends, before relaxing and in one cell of its face, in O, Ti₂O₂ at 1.3 Å, O at 2.5 Å", "VN ends, before relaxing and in one cell of its face, in VN, VN at 2.0 Å"], "other_endings": [], "bonding": "shortest distance across 2.01 Å (V–O, the film's atom first); contacts within 1.17 times their covalent radii and 0.7 Å of both atoms' shortest: V–O 5.2 per nm² at 2.01–2.11 Å, V–Ti 3.5 per nm² at 3.60–3.61 Å", "structure": {"cell_A": [[2.957, 0.0, 0.0], [0.0, 19.463, 0.0], [0.0, 0.0, 44.8]], "symbols": "O Ti Ti O O O O Ti Ti O O O O Ti Ti O O O O Ti Ti O O O O Ti Ti O O O O Ti Ti O O O O Ti Ti O O O O Ti Ti O O O O Ti Ti O O O O Ti Ti O O O O Ti Ti O O O O Ti Ti O O O O Ti Ti O O O O Ti Ti O O O O Ti Ti O O O O Ti Ti O O O O Ti Ti O O O O Ti Ti O O O V N V N V N V N V N V N V N V N V N V N V N V N V N V N V N V N V N V N V N V N V N V N V N V N V N V N V N V N V N V N V N V N V N V N V N V N V N V N V N V N V N V N", "substrate_atoms": 108, "positions_from_the_learned_potential_A": [[0.01, 19.46, 6.83], [0.0, 3.24, 8.29], [1.5, 0.0, 7.9], [1.48, 2.03, 7.96], [1.48, 4.46, 7.97], [0.0, 0.0, 9.37], [0.0, 3.24, 10.09], [0.01, 19.46, 11.22], [1.48, 3.24, 11.44], [1.48, 5.19, 11.33], [1.48, 1.3, 11.33], [0.0, 3.24, 12.62], [0.0, 0.0, 13.32], [0.0, 3.24, 14.59], [1.48, 0.0, 14.59], [1.48, 1.97, 14.59], [1.48, 4.51, 14.59], [0.0, 0.0, 15.86], [0.0, 3.24, 16.57], [0.0, 0.0, 17.84], [1.48, 3.24, 17.84], [1.48, 5.22, 17.84], [1.48, 1.27, 17.84], [0.0, 3.24, 19.11], [0.0, 0.0, 19.81], [2.95, 3.26, 21.09], [1.48, 0.02, 20.97], [1.48, 1.96, 21.12], [1.48, 4.53, 21.11], [2.96, 19.41, 22.32], [2.95, 3.27, 23.09], [2.96, 19.45, 24.1], [1.47, 3.21, 24.4], [1.48, 5.24, 24.53], [1.48, 1.2, 24.33], [2.95, 3.0, 25.63], [0.01, 6.48, 6.83], [0.0, 9.73, 8.29], [1.5, 6.49, 7.9], [1.48, 8.51, 7.96], [1.48, 10.95, 7.97], [0.0, 6.49, 9.37], [0.0, 9.73, 10.09], [0.01, 6.49, 11.22], [1.48, 9.73, 11.44], [1.48, 11.67, 11.33], [1.48, 7.79, 11.33], [0.0, 9.73, 12.62], [0.0, 6.49, 13.32], [0.0, 9.73, 14.59], [1.48, 6.49, 14.59], [1.48, 8.46, 14.59], [1.48, 11.0, 14.59], [0.0, 6.49, 15.86], [0.0, 9.73, 16.57], [0.0, 6.49, 17.84], [1.48, 9.73, 17.84], [1.48, 11.71, 17.84], [1.48, 7.76, 17.84], [0.0, 9.73, 19.11], [0.0, 6.49, 19.81], [2.95, 9.75, 21.09], [1.48, 6.51, 20.99], [1.48, 8.45, 21.11], [1.48, 11.02, 21.12], [2.96, 6.49, 22.38], [2.96, 9.7, 23.09], [2.96, 6.49, 24.18], [1.47, 9.77, 24.4], [1.48, 11.77, 24.33], [1.48, 7.74, 24.53], [2.95, 9.98, 25.63], [0.01, 12.97, 6.83], [0.0, 16.22, 8.29], [1.5, 12.98, 7.9], [1.48, 15.0, 7.96], [1.48, 17.44, 7.97], [0.0, 12.98, 9.37], [0.0, 16.22, 10.09], [0.01, 12.97, 11.22], [1.48, 16.22, 11.44], [1.48, 18.16, 11.33], [1.48, 14.27, 11.33], [0.0, 16.22, 12.62], [0.0, 12.98, 13.32], [0.0, 16.22, 14.59], [1.48, 12.98, 14.59], [1.48, 14.95, 14.59], [1.48, 17.49, 14.59], [0.0, 12.98, 15.86], [0.0, 16.22, 16.57], [0.0, 12.98, 17.84], [1.48, 16.22, 17.84], [1.48, 18.19, 17.84], [1.48, 14.25, 17.84], [0.0, 16.22, 19.11], [0.0, 12.98, 19.81], [2.95, 16.24, 21.08], [1.48, 13.01, 20.97], [1.48, 14.94, 21.09], [1.48, 17.5, 21.09], [2.96, 13.02, 22.32], [0.0, 16.22, 23.08], [2.96, 12.99, 24.1], [1.47, 16.22, 24.39], [1.48, 18.22, 24.48], [1.48, 14.21, 24.48], [0.0, 16.22, 25.62], [1.7, 3.7, 37.71], [0.23, 2.31, 37.97], [0.23, 5.08, 35.91], [1.71, 3.7, 35.78], [1.7, 3.7, 33.75], [0.23, 5.09, 33.75], [2.92, 5.14, 31.82], [1.49, 3.7, 31.72], [1.52, 3.58, 29.61], [0.02, 5.06, 29.7], [2.94, 5.21, 27.8], [1.47, 3.78, 27.73], [1.7, 0.92, 37.71], [0.23, 19.0, 37.97], [0.23, 2.3, 35.91], [1.71, 0.91, 35.78], [1.7, 0.92, 33.75], [0.23, 2.31, 33.75], [2.91, 2.26, 31.82], [1.48, 0.91, 31.64], [1.49, 0.98, 29.46], [0.02, 2.29, 29.67], [2.95, 2.32, 27.58], [1.48, 0.95, 27.39], [1.7, 17.6, 37.71], [0.23, 16.21, 37.97], [0.23, 18.99, 35.91], [1.71, 17.6, 35.78], [1.7, 17.6, 33.75], [0.23, 18.99, 33.75], [2.92, 19.01, 31.8], [1.48, 17.62, 31.67], [1.5, 17.49, 29.51], [0.02, 18.98, 29.61], [2.95, 19.11, 27.71], [1.48, 17.66, 27.57], [1.7, 14.82, 37.71], [0.23, 13.43, 37.97], [0.23, 16.21, 35.91], [1.71, 14.82, 35.78], [1.7, 14.82, 33.75], [0.23, 16.21, 33.75], [2.9, 16.23, 31.81], [1.49, 14.81, 31.68], [1.5, 14.92, 29.51], [0.02, 16.21, 29.69], [0.01, 16.22, 27.6], [1.49, 14.77, 27.57], [1.7, 12.04, 37.71], [0.23, 10.65, 37.97], [0.23, 13.43, 35.91], [1.71, 12.04, 35.78], [1.7, 12.04, 33.75], [0.23, 13.43, 33.75], [2.93, 13.4, 31.8], [1.48, 12.05, 31.63], [1.5, 11.97, 29.45], [0.02, 13.44, 29.61], [0.0, 13.33, 27.71], [1.48, 12.02, 27.38], [1.7, 9.26, 37.71], [0.23, 7.87, 37.97], [0.23, 10.65, 35.91], [1.71, 9.26, 35.78], [1.7, 9.26, 33.75], [0.23, 10.65, 33.75], [2.92, 10.71, 31.81], [1.49, 9.27, 31.72], [1.53, 9.37, 29.61], [0.03, 10.67, 29.67], [2.96, 10.65, 27.58], [1.48, 9.19, 27.73], [1.7, 6.48, 37.71], [0.23, 5.09, 37.97], [0.23, 7.86, 35.91], [1.71, 6.48, 35.78], [1.7, 6.48, 33.75], [0.23, 7.87, 33.75], [2.92, 7.83, 31.82], [1.48, 6.48, 31.66], [1.49, 6.48, 29.55], [0.02, 7.9, 29.71], [2.94, 7.76, 27.8], [1.47, 6.49, 27.46]], "relaxed_positions_A": [[0.01, 19.46, 6.83], [0.0, 3.24, 8.29], [1.5, 0.0, 7.9], [1.48, 2.03, 7.96], [1.48, 4.46, 7.97], [0.0, 0.0, 9.37], [0.0, 3.24, 10.09], [0.01, 19.46, 11.22], [1.48, 3.24, 11.44], [1.48, 5.19, 11.33], [1.48, 1.3, 11.33], [0.0, 3.24, 12.62], [0.0, 0.0, 13.32], [0.0, 3.24, 14.59], [1.48, 0.0, 14.59], [1.48, 1.97, 14.59], [1.48, 4.51, 14.59], [0.0, 0.0, 15.86], [0.0, 3.24, 16.57], [0.0, 0.0, 17.84], [1.48, 3.24, 17.84], [1.48, 5.22, 17.84], [1.48, 1.27, 17.84], [0.0, 3.24, 19.11], [0.0, 0.0, 19.81], [2.96, 3.24, 21.13], [1.48, -0.01, 21.0], [1.48, 1.96, 21.12], [1.48, 4.53, 21.11], [2.96, 19.42, 22.35], [2.96, 3.27, 23.11], [2.96, 19.45, 24.14], [1.48, 3.21, 24.45], [1.48, 5.24, 24.57], [1.48, 1.21, 24.37], [2.96, 3.04, 25.66], [0.01, 6.48, 6.83], [0.0, 9.73, 8.29], [1.5, 6.49, 7.9], [1.48, 8.51, 7.96], [1.48, 10.95, 7.97], [0.0, 6.49, 9.37], [0.0, 9.73, 10.09], [0.01, 6.49, 11.22], [1.48, 9.73, 11.44], [1.48, 11.67, 11.33], [1.48, 7.79, 11.33], [0.0, 9.73, 12.62], [0.0, 6.49, 13.32], [0.0, 9.73, 14.59], [1.48, 6.49, 14.59], [1.48, 8.46, 14.59], [1.48, 11.0, 14.59], [0.0, 6.49, 15.86], [0.0, 9.73, 16.57], [0.0, 6.49, 17.84], [1.48, 9.73, 17.84], [1.48, 11.71, 17.84], [1.48, 7.76, 17.84], [0.0, 9.73, 19.11], [0.0, 6.49, 19.81], [2.96, 9.72, 21.13], [1.48, 6.48, 21.02], [1.48, 8.45, 21.11], [1.48, 11.02, 21.12], [2.96, 6.49, 22.41], [2.96, 9.7, 23.11], [2.96, 6.49, 24.22], [1.48, 9.76, 24.44], [1.48, 11.76, 24.37], [1.48, 7.74, 24.57], [2.96, 9.94, 25.66], [0.01, 12.97, 6.83], [0.0, 16.22, 8.29], [1.5, 12.98, 7.9], [1.48, 15.0, 7.96], [1.48, 17.44, 7.97], [0.0, 12.98, 9.37], [0.0, 16.22, 10.09], [0.01, 12.97, 11.22], [1.48, 16.22, 11.44], [1.48, 18.16, 11.33], [1.48, 14.27, 11.33], [0.0, 16.22, 12.62], [0.0, 12.98, 13.32], [0.0, 16.22, 14.59], [1.48, 12.98, 14.59], [1.48, 14.95, 14.59], [1.48, 17.49, 14.59], [0.0, 12.98, 15.86], [0.0, 16.22, 16.57], [0.0, 12.98, 17.84], [1.48, 16.22, 17.84], [1.48, 18.19, 17.84], [1.48, 14.25, 17.84], [0.0, 16.22, 19.11], [0.0, 12.98, 19.81], [2.96, 16.21, 21.12], [1.48, 12.97, 21.0], [1.48, 14.94, 21.09], [1.48, 17.5, 21.09], [2.96, 13.02, 22.34], [0.0, 16.22, 23.09], [2.96, 12.98, 24.13], [1.48, 16.22, 24.42], [1.48, 18.23, 24.5], [1.48, 14.21, 24.5], [0.0, 16.22, 25.63], [1.47, 3.71, 37.79], [-0.01, 2.32, 38.05], [-0.0, 5.09, 35.99], [1.48, 3.7, 35.86], [1.47, 3.71, 33.83], [-0.0, 5.1, 33.83], [2.99, 5.15, 31.86], [1.5, 3.7, 31.81], [1.45, 3.68, 29.77], [-0.01, 5.11, 29.73], [2.99, 5.18, 27.81], [1.49, 3.75, 27.81], [1.47, 0.93, 37.79], [-0.01, 19.0, 38.05], [-0.0, 2.31, 35.99], [1.48, 0.92, 35.86], [1.47, 0.93, 33.83], [-0.0, 2.32, 33.83], [2.98, 2.25, 31.85], [1.48, 0.92, 31.69], [1.49, 0.98, 29.47], [-0.0, 2.31, 29.69], [2.97, 2.29, 27.64], [1.48, 0.93, 27.37], [1.47, 17.61, 37.79], [-0.01, 16.22, 38.05], [-0.0, 18.99, 35.99], [1.48, 17.61, 35.86], [1.47, 17.61, 33.83], [-0.0, 19.0, 33.83], [2.94, 19.03, 31.86], [1.47, 17.62, 31.74], [1.49, 17.53, 29.57], [0.01, 19.01, 29.64], [2.95, 19.07, 27.72], [1.48, 17.65, 27.59], [1.47, 14.83, 37.79], [-0.01, 13.44, 38.05], [-0.0, 16.21, 35.99], [1.48, 14.83, 35.86], [1.47, 14.83, 33.83], [-0.0, 16.22, 33.83], [2.96, 16.22, 31.87], [1.48, 14.81, 31.74], [1.47, 14.91, 29.57], [0.0, 16.22, 29.73], [0.01, 16.22, 27.64], [1.49, 14.78, 27.59], [1.47, 12.05, 37.79], [-0.01, 10.66, 38.05], [-0.0, 13.43, 35.99], [1.48, 12.04, 35.86], [1.47, 12.05, 33.83], [-0.0, 13.44, 33.83], [2.96, 13.41, 31.86], [1.48, 12.06, 31.69], [1.49, 12.0, 29.47], [0.0, 13.43, 29.63], [0.01, 13.37, 27.72], [1.48, 12.04, 27.37], [1.47, 9.27, 37.79], [-0.01, 7.88, 38.05], [-0.0, 10.65, 35.99], [1.48, 9.26, 35.86], [1.47, 9.27, 33.83], [-0.0, 10.66, 33.83], [2.96, 10.72, 31.85], [1.48, 9.27, 31.81], [1.49, 9.29, 29.77], [0.01, 10.66, 29.68], [2.96, 10.68, 27.63], [1.49, 9.22, 27.8], [1.47, 6.49, 37.79], [-0.01, 5.1, 38.05], [-0.0, 7.87, 35.99], [1.48, 6.48, 35.86], [1.47, 6.49, 33.83], [-0.0, 7.88, 33.83], [2.97, 7.82, 31.86], [1.5, 6.49, 31.71], [1.47, 6.49, 29.56], [0.0, 7.86, 29.73], [2.99, 7.79, 27.81], [1.51, 6.49, 27.44]], "largest_force_eV_per_A": 0.057}, "notes_on_the_results": {"warnings": ["The Fermi level has reached r²SCAN's own conduction band, whose carriers hold it back, so the barriers are less sure. The edges are read just behind the relaxed atoms."]}, "run_times": ["structure search with the learned potential PET-MAD and D3 (192 atoms): 296 s on 16 vCPUs (Intel Xeon).", "r²SCAN+rVV10 potentials and edges of a bulk crystal in our DFT code (6 atoms): 4 s on 16 vCPUs (AMD EPYC).", "HSE06 band edges of a bulk crystal in our DFT code (6 atoms): 6 s on 16 vCPUs (AMD EPYC).", "r²SCAN+rVV10 relaxation of a slab in our DFT code, 4 runs (84 to 192 atoms): 85 to 2,139 s each on 16 vCPUs (AMD EPYC).", "r²SCAN+rVV10 single point of a slab in our DFT code (192 atoms): 386 s on 60 vCPUs (AMD EPYC).", "r²SCAN+rVV10 single point of a slab in our DFT code, 2 runs (84 to 108 atoms): 56 to 85 s each on 16 vCPUs (AMD EPYC)."]}